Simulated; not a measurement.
{"series": "Zn at the Σ3 (112)[1-10] symmetric tilt boundary of bcc metals", "what_changes": "the host", "about": "These values are gathered from the members' own records, and the series may have further members that aren't given here. A pair of members is compared in the methods that have both. The methods disagree on it if two put it in opposite orders, each by more than any stated margin, and it's otherwise too close to tell if one is within that margin. Signs are counted likewise. A percentage is null where the mean size is within the margin. Agreement between methods doesn't show that they're right.", "quantities": [{"quantity": "segregation energy, in eV: the guest's lowest form at the boundary less its lowest in the bulk, so negative where it's bound", "methods_and_checks": ["r²SCAN relaxations, from a learned potential's search, with the other methods as single points on those structures, scaled to their own lattices. They're at 0 K, with one guest in a small periodic cell. In our tests on 14 cases in metals, twice the area moved the lowest segregation energy by 0.04 eV on average (6% of the mean size, and at most 0.20 eV), and the change in the work of separation by 0.05 eV on average (5% of the mean size, and at most 0.39 eV). Harder searches on other potentials found a form over 0.05 eV lower, in the bulk or at the boundary, in none of 40 random cases, and on the faces in 1 of 40. This sort missed its lab check, of segregation energies in metals. Differences between guests' enthalpies in one metal were off by 0.43 eV, or 139% of their measured size. The median of three of our higher-energy boundaries stood for a polycrystal. Ours is the lowest site's energy at 0 K, while a measurement is made hot, and averages over many sites."], "members": [{"member": "Mo", "r²SCAN": -0.2, "PBEsol": -0.16, "RPBE": -0.16}, {"member": "W", "r²SCAN": -0.34, "PBEsol": -0.26, "RPBE": -0.27}], "agreement": {"margin": 0.05, "all methods": {"on_each_member's_sign": {"agree": 2, "disagree": 0}, "on_each_pair's_order": {"agree": 1, "disagree": 0}}, "PBEsol against r²SCAN": {"on_each_member's_sign": {"agree": 2, "disagree": 0}, "on_each_pair's_order": {"agree": 1, "disagree": 0}, "mean_difference": 0.06, "mean_absolute_difference_as_percent_of_the_mean_size": 22.2, "mean_absolute_difference_in_changes_between_members_as_percent_of_their_mean_size": 28.6}, "RPBE against r²SCAN": {"on_each_member's_sign": {"agree": 2, "disagree": 0}, "on_each_pair's_order": {"agree": 1, "disagree": 0}, "mean_difference": 0.055, "mean_absolute_difference_as_percent_of_the_mean_size": 20.4, "mean_absolute_difference_in_changes_between_members_as_percent_of_their_mean_size": 21.4}}}, {"quantity": "change in the ideal work of separation, in eV for each guest, when the boundary is parted into two free faces, with the guest in its lowest form on or just under either face", "methods_and_checks": ["r²SCAN relaxations, from a learned potential's search, with the other methods as single points on those structures, scaled to their own lattices. They're at 0 K, with one guest in a small periodic cell. In our tests on 14 cases in metals, twice the area moved the lowest segregation energy by 0.04 eV on average (6% of the mean size, and at most 0.20 eV), and the change in the work of separation by 0.05 eV on average (5% of the mean size, and at most 0.39 eV). Harder searches on other potentials found a form over 0.05 eV lower, in the bulk or at the boundary, in none of 40 random cases, and on the faces in 1 of 40. This sort passed its lab check, of the sign of a guest's effect on cohesion in metals. Most of those measurements are loose, and the size of the change is unchecked."], "members": [{"member": "Mo", "r²SCAN": -1.0, "PBEsol": -1.04, "RPBE": -1.02}, {"member": "W", "r²SCAN": -1.43, "PBEsol": -1.47, "RPBE": -1.52}], "agreement": {"margin": 0.05, "all methods": {"on_each_member's_sign": {"agree": 2, "disagree": 0}, "on_each_pair's_order": {"agree": 1, "disagree": 0}}, "PBEsol against r²SCAN": {"on_each_member's_sign": {"agree": 2, "disagree": 0}, "on_each_pair's_order": {"agree": 1, "disagree": 0}, "mean_difference": -0.04, "mean_absolute_difference_as_percent_of_the_mean_size": 3.3, "mean_absolute_difference_in_changes_between_members_as_percent_of_their_mean_size": 0.0}, "RPBE against r²SCAN": {"on_each_member's_sign": {"agree": 2, "disagree": 0}, "on_each_pair's_order": {"agree": 1, "disagree": 0}, "mean_difference": -0.055, "mean_absolute_difference_as_percent_of_the_mean_size": 4.5, "mean_absolute_difference_in_changes_between_members_as_percent_of_their_mean_size": 16.3}}}]}